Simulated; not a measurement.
{"series": "Crystals of O and Pd", "what_changes": "the composition, and with it the structure", "about": "These values are gathered from the members' own records, and the series may have further members that aren't given here. A pair of members is compared in the methods that have both. The methods disagree on it if two put it in opposite orders, each by more than any stated margin, and it's otherwise too close to tell if one is within that margin. Signs are counted likewise. A percentage is null where the mean size is within the margin. Agreement between methods doesn't show that they're right.", "quantities": [{"quantity": "the static energy of formation from the elements, in eV an atom", "methods_and_checks": ["Plane-wave PAW DFT, with no Hubbard U or spin–orbit coupling. rev-vdW-DF2 made the structures, and the other functionals are single points on those. Each energy had a search for lower electronic states, and is extrapolated to no smearing. optB88-vdW is close kin to rev-vdW-DF2, so their agreement shows little, and RPBE has no dispersion, which leaves layered and molecular crystals strained or unbound. O is counted from the free molecule. This sort of solid hasn't been checked against measurements here."], "members": [{"member": "PdO2 in P4_2/mnm (136)", "rev-vdW-DF2": -0.429, "r²SCAN+rVV10": -0.454, "optB88-vdW": -0.49, "RPBE": -0.108}, {"member": "PdO in P4_2/mmc (131)", "rev-vdW-DF2": -0.555, "r²SCAN+rVV10": -0.616, "optB88-vdW": -0.621, "RPBE": -0.32}], "agreement": {"margin": 0.01, "all methods": {"on_each_member's_sign": {"agree": 2, "disagree": 0}, "on_each_pair's_order": {"agree": 1, "disagree": 0}}, "r²SCAN+rVV10 against rev-vdW-DF2": {"on_each_member's_sign": {"agree": 2, "disagree": 0}, "on_each_pair's_order": {"agree": 1, "disagree": 0}, "mean_difference": -0.043, "mean_absolute_difference_as_percent_of_the_mean_size": 8.7, "mean_absolute_difference_in_changes_between_members_as_percent_of_their_mean_size": 28.6}, "optB88-vdW against rev-vdW-DF2": {"on_each_member's_sign": {"agree": 2, "disagree": 0}, "on_each_pair's_order": {"agree": 1, "disagree": 0}, "mean_difference": -0.0635, "mean_absolute_difference_as_percent_of_the_mean_size": 12.9, "mean_absolute_difference_in_changes_between_members_as_percent_of_their_mean_size": 4.0}, "RPBE against rev-vdW-DF2": {"on_each_member's_sign": {"agree": 2, "disagree": 0}, "on_each_pair's_order": {"agree": 1, "disagree": 0}, "mean_difference": 0.278, "mean_absolute_difference_as_percent_of_the_mean_size": 56.5, "mean_absolute_difference_in_changes_between_members_as_percent_of_their_mean_size": 68.3}}}]}